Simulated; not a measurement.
{"material": "P4₂/mnm RuO₂(100) on I4₁/a CaZnF₄(001)", "family": "metals on semiconductors and insulators", "design": {"substrate": "CaZnF4", "film": "RuO2", "fit": 1}, "method": "One abrupt interface between two stoichiometric slabs in vacuum, at 0 K, with the film strained to the substrate. Indices are on the axes of each space group's standard setting. Each crystal was relaxed beforehand in r²SCAN+rVV10 in VASP. The learned potential PET-MAD ranked its faces and endings, and with D3 chose the arrangement, and but for magnetic metals and some other magnets set the film's thinning and inner displacements and each slab's far face, which DFT holds as they are. r²SCAN+rVV10 in our DFT code (PAW, 480 eV, dipole correction) relaxed up to 6 Å on each side of the interface, and the same atoms of each slab alone, for up to three pairs of endings. The values are those of the pair with the highest work of separation less the cost of its two cuts, which is the potential's less what the bare slabs gain in DFT. Band edges are those of the unstrained bulk crystals in HSE06, plus any spin–orbit shift from r²SCAN in VASP, lined up by the atoms' potentials in each slab's middle, and followed to the interface along any field there.", "check_against_measurements": {"summary": "The barriers were compared with published measurements on 249 pairs, whatever face was measured and with a pair's two barriers related by its measured gap, and were 0.45 eV off for electrons and 0.53 for holes (root mean square), with the largest misses on wide gaps. Their differences between two substrates under one metal beat predicting none, though for electrons only narrowly without the gaps of over 5 eV, but those between two metals on one substrate didn't: they were 0.44 eV off against 0.38, though 70% of those measured at 0.2 eV or more had the right sign. The works were compared with those of 62 pairs, mostly from liquid drops on ceramics or glass and then raised by 28% (the median by which the solid metals' calculated surface energies exceed their liquids' measured surface tensions), and were 0.76 J/m² too high on average, most of all on nitrides, SiC and diamond, and their differences were worse than predicting none (1.04 against 0.54 J/m²). The dipole is unchecked. Where two metals' barriers were calculated to differ by 0.65 eV or more, the measured difference was typically a third of that, so a ranking of metals is the calculation's, and may not hold in real contacts. The 25 electron barriers that were calculated at 0.6 eV or less, with 1.5 eV or more for holes, were 0.5 eV too low on average. About a fifth of the library was added after this comparison: most of its magnets, ordered alloys and semimetals, every crystal of over 24 atoms, and those with Pr, Nd or a noble gas. Eleven electron barriers with those metals, seven of them Cr's, were then 0.77 eV off, or 0.43 without Cr on BN, which was 2.2 eV too low. Three more were stopped unfinished.", "properties": {"electron barrier": {"bar": "missed, with an error in a change of substrate of 0.63 eV, against a bar of 0.40 and 1.31 for predicting no change", "least_change_taken_as_resolved": "0.65 eV"}, "hole barrier": {"bar": "missed, with an error in a change of substrate of 0.80 eV, against a bar of 0.40 and 1.71 for predicting no change", "least_change_taken_as_resolved": "0.8 eV"}}, "failed": {"a barrier's change between two metals on one substrate": "an error of 0.44 eV, against a bar of 0.40 and 0.38 for predicting no change", "work of separation": "an error in a change of 1.04 J/m², against a bar of 0.45 and 0.54 for predicting no change"}}, "known_limit": "Against measurements of liquid metals on crystals with a gap, this method's works of separation did worse than predicting no change. They are those of ideal, clean faces, and can be many times the measured ones, above all on diamond, SiC and nitrides. Our DFT code often warns that a k-mesh, which is shifted off Γ, lacks the crystal's symmetry. For 107 bulk crystals with that warning, the HSE06 gaps were within 0.1 eV of VASP's. Its effect on the slabs is untested.", "warnings": ["Nothing tests how far the two crystals would react in time, or whether this interface could be grown. Other faces, endings or oxygen contents can give very different values."], "caution": "Some of these results are doubtful; see the notes after them.", "substrate": {"formula": "CaZnF4", "space_group": "I4_1/a", "lattice_lengths_A": [5.239, 5.239, 10.921], "face": "(001)", "cells_in_the_ending": 1, "outer_planes_before_relaxing": "F₂, CaZn at 1.0 Å, F₂ at 2.0 Å, F₂ at 2.7 Å", "on_the_relaxed_bare_face": "each element's outermost atom lies at a depth of 0.0 Å for F, 0.8 Å for Zn and 1.0 Å for Ca", "hse06_gap_eV": 7.82, "r2scan_rvv10_gap_without_spin_orbit_coupling_eV": 6.02, "spin_orbit_coupling_included": true, "bare_ionisation_energy_eV": 10.4, "bare_electron_affinity_eV": 2.58}, "film": {"formula": "RuO2", "space_group": "P4_2/mnm", "lattice_lengths_A": [4.469, 4.469, 3.11], "face": "(100)", "cells_in_the_ending": 1, "outer_planes_before_relaxing": "O, Ru at 0.9 Å, O at 1.7 Å, O at 2.2 Å", "on_the_relaxed_bare_face": "each element's outermost atom lies at a depth of 0.0 Å for O and 0.9 Å for Ru", "note": "The lattice lengths are the unstrained crystal's, and the bare levels the strained film's.", "bare_work_function_eV": 5.79}, "fit": "6 cells of RuO₂(100) on 3 of CaZnF₄(001), with [01-1] along [100], in 82.4 Å² and 234 atoms; the film is strained by +2.7% and −3.8% in the plane and +0.8% along its normal", "values": {"electron_barrier_eV": 3.11, "hole_barrier_eV": 4.72, "work_of_separation_J_per_m2": 1.48, "shortest_distance_across_A": 1.95, "interface_dipole_eV": 0.1}, "standard_errors": {}, "definitions": {"electron_barrier_eV": "The substrate's conduction edge less the Fermi level.", "hole_barrier_eV": "The Fermi level less the substrate's valence edge.", "work_of_separation_J_per_m2": "The energy to part the interface into two relaxed slabs, with the film still strained.", "shortest_distance_across_A": "The shortest distance between an atom of the substrate and one of the film.", "interface_dipole_eV": "How far joining raises the film's levels against the substrate's, from where a common vacuum level puts them."}, "search": ["the learned potential PET-MAD, with D3's dispersion, relaxed 32 placings, and has a work of separation of 1.30 J/m² for this one", "CaZnF₄ ends, before relaxing and in one cell of its face, in F₂, CaZn at 1.0 Å, F₂ at 2.0 Å, F₂ at 2.7 Å", "RuO₂ ends, before relaxing and in one cell of its face, in O, Ru at 0.9 Å, O at 1.7 Å, O at 2.2 Å"], "other_endings": [], "bonding": "shortest distance across 1.95 Å (O–Zn, the film's atom first); contacts within 1.17 times their covalent radii and 0.7 Å of both atoms' shortest: O–Zn 3.6 per nm² at 1.95–2.08 Å, Ru–F 7.3 per nm² at 1.99–2.13 Å, O–Ca 4.9 per nm² at 2.27–2.45 Å", "structure": {"cell_A": [[5.239, 0.0, 0.0], [0.0, 15.718, 0.0], [0.0, 0.0, 46.08]], "symbols": "F F Ca Zn F F F F Ca Zn F F F F Ca Zn F F F F Ca Zn F F F F Ca Zn F F F F Ca Zn F F F F Ca Zn F F F F Ca Zn F F F F Ca Zn F F F F Ca Zn F F F F Ca Zn F F F F Ca Zn F F F F Ca Zn F F F F Ca Zn F F F F Ca Zn F F F F Ca Zn F F F F Ca Zn F F F F Ca Zn F F F F Ca Zn F F F F Ca Zn F F F F Ca Zn F F O Ru O O Ru O O Ru O O Ru O O Ru O O Ru O O Ru O O Ru O O Ru O O Ru O O Ru O O Ru O O Ru O O Ru O O Ru O O Ru O O Ru O O Ru O O Ru O O Ru O O Ru O O Ru O O Ru O O Ru O O Ru O O Ru O O Ru O O Ru O O Ru O O Ru O O Ru O O Ru O O Ru O O Ru O O Ru O O Ru O", "substrate_atoms": 126, "positions_from_the_learned_potential_A": [[4.13, 3.94, 6.94], [1.11, 1.3, 6.93], [2.62, 2.62, 7.94], [5.24, 0.0, 7.74], [3.88, 0.94, 8.78], [1.35, 4.3, 8.79], [1.39, 1.71, 9.69], [3.85, 3.54, 9.69], [2.62, 0.0, 10.6], [5.24, 2.62, 10.65], [0.95, 4.0, 11.6], [4.29, 1.24, 11.6], [1.66, 1.27, 12.37], [3.57, 3.97, 12.37], [0.0, 0.0, 13.37], [2.62, 2.62, 13.37], [1.27, 3.57, 14.37], [3.97, 1.66, 14.37], [3.97, 4.28, 15.1], [1.27, 0.95, 15.1], [0.0, 2.62, 16.1], [2.62, 0.0, 16.1], [3.57, 1.35, 17.1], [1.66, 3.89, 17.1], [4.28, 3.89, 17.83], [0.95, 1.35, 17.83], [2.62, 2.62, 18.83], [0.0, 0.0, 18.83], [3.89, 0.95, 19.83], [1.35, 4.28, 19.83], [1.41, 1.69, 20.59], [3.95, 3.6, 20.5], [2.77, 15.71, 21.48], [0.03, 2.67, 21.55], [1.12, 3.87, 22.65], [4.67, 1.07, 22.46], [2.16, 1.18, 23.26], [3.83, 3.52, 23.11], [0.39, 0.1, 24.21], [3.1, 2.34, 24.54], [3.21, 4.18, 25.4], [1.56, 1.52, 25.58], [4.13, 9.18, 6.94], [1.11, 6.54, 6.93], [2.62, 7.86, 7.94], [5.24, 5.24, 7.74], [3.88, 6.18, 8.78], [1.35, 9.54, 8.79], [1.39, 6.95, 9.69], [3.85, 8.78, 9.69], [2.62, 5.24, 10.6], [5.24, 7.86, 10.65], [0.95, 9.24, 11.6], [4.29, 6.48, 11.6], [1.66, 6.51, 12.37], [3.57, 9.21, 12.37], [0.0, 5.24, 13.37], [2.62, 7.86, 13.37], [1.27, 8.81, 14.37], [3.97, 6.9, 14.37], [3.97, 9.52, 15.1], [1.27, 6.19, 15.1], [0.0, 7.86, 16.1], [2.62, 5.24, 16.1], [3.57, 6.59, 17.1], [1.66, 9.13, 17.1], [4.28, 9.13, 17.83], [0.95, 6.59, 17.83], [2.62, 7.86, 18.83], [0.0, 5.24, 18.83], [3.89, 6.19, 19.83], [1.35, 9.52, 19.83], [1.34, 6.9, 20.6], [3.82, 8.8, 20.64], [2.61, 5.18, 21.54], [5.16, 7.77, 21.55], [0.72, 9.19, 22.61], [4.26, 6.36, 22.53], [1.62, 6.42, 23.32], [3.3, 9.08, 23.42], [5.15, 5.08, 24.18], [2.22, 7.84, 24.47], [1.36, 9.36, 25.37], [4.92, 6.92, 25.38], [4.13, 14.42, 6.94], [1.11, 11.78, 6.93], [2.62, 13.1, 7.94], [5.24, 10.48, 7.74], [3.88, 11.42, 8.78], [1.35, 14.78, 8.79], [1.39, 12.19, 9.69], [3.85, 14.02, 9.69], [2.62, 10.48, 10.6], [5.24, 13.1, 10.65], [0.95, 14.47, 11.6], [4.29, 11.72, 11.6], [1.66, 11.75, 12.37], [3.57, 14.45, 12.37], [0.0, 10.48, 13.37], [2.62, 13.1, 13.37], [1.27, 14.05, 14.37], [3.97, 12.14, 14.37], [3.97, 14.76, 15.1], [1.27, 11.43, 15.1], [0.0, 13.1, 16.1], [2.62, 10.48, 16.1], [3.57, 11.83, 17.1], [1.66, 14.37, 17.1], [4.28, 14.37, 17.83], [0.95, 11.83, 17.83], [2.62, 13.1, 18.83], [0.0, 10.48, 18.83], [3.89, 11.43, 19.83], [1.35, 14.76, 19.83], [1.3, 12.18, 20.65], [3.99, 14.03, 20.55], [2.47, 10.44, 21.59], [5.24, 13.12, 21.73], [1.31, 14.32, 22.71], [4.03, 11.81, 22.6], [1.41, 11.84, 23.33], [3.95, 14.36, 23.15], [4.91, 10.52, 24.24], [2.63, 13.26, 24.07], [4.96, 14.33, 25.62], [3.26, 11.9, 25.37], [1.6, 1.29, 39.15], [2.95, 2.28, 38.24], [2.86, 0.42, 37.4], [1.97, 3.05, 36.83], [0.39, 2.23, 35.98], [4.06, 1.41, 35.1], [1.44, 1.41, 34.57], [3.0, 2.24, 33.71], [2.8, 0.47, 32.81], [1.92, 3.09, 32.35], [0.37, 2.25, 31.45], [4.04, 1.42, 30.57], [1.42, 1.41, 30.04], [2.98, 2.25, 29.18], [2.77, 0.47, 28.23], [1.92, 3.12, 27.81], [0.34, 2.31, 26.97], [4.21, 1.33, 25.8], [3.34, 3.91, 39.15], [4.69, 4.9, 38.24], [4.6, 3.04, 37.4], [3.71, 5.67, 36.83], [2.14, 4.85, 35.98], [0.57, 4.03, 35.1], [3.19, 4.03, 34.57], [4.75, 4.86, 33.71], [4.54, 3.09, 32.81], [3.67, 5.71, 32.35], [2.12, 4.86, 31.46], [0.56, 4.04, 30.59], [3.18, 4.04, 30.07], [4.74, 4.87, 29.19], [4.53, 3.08, 28.31], [3.72, 5.71, 27.78], [2.1, 4.93, 26.95], [0.62, 4.0, 26.06], [1.6, 9.15, 39.15], [2.95, 10.14, 38.24], [2.86, 8.27, 37.4], [1.97, 10.91, 36.83], [0.39, 10.09, 35.98], [4.06, 9.27, 35.1], [1.44, 9.27, 34.57], [3.0, 10.1, 33.71], [2.8, 8.33, 32.81], [1.92, 10.95, 32.35], [0.38, 10.11, 31.46], [4.07, 9.27, 30.62], [1.45, 9.27, 30.09], [3.02, 10.1, 29.24], [2.86, 8.3, 28.39], [2.0, 10.94, 27.85], [0.38, 10.13, 27.05], [4.1, 9.3, 26.17], [5.09, 6.53, 39.15], [1.2, 7.52, 38.24], [1.11, 5.66, 37.4], [0.22, 8.29, 36.83], [3.88, 7.47, 35.98], [2.31, 6.65, 35.1], [4.93, 6.65, 34.57], [1.25, 7.48, 33.71], [1.05, 5.71, 32.81], [0.18, 8.33, 32.35], [3.88, 7.48, 31.47], [2.32, 6.65, 30.61], [4.94, 6.65, 30.08], [1.28, 7.47, 29.23], [1.08, 5.7, 28.34], [0.25, 8.3, 27.85], [3.88, 7.56, 26.99], [2.37, 6.73, 26.07], [3.34, 11.77, 39.15], [4.69, 12.76, 38.24], [4.6, 10.89, 37.4], [3.71, 13.53, 36.83], [2.14, 12.71, 35.98], [0.57, 11.89, 35.1], [3.19, 11.89, 34.57], [4.75, 12.72, 33.71], [4.54, 10.95, 32.81], [3.67, 13.57, 32.35], [2.12, 12.74, 31.45], [0.57, 11.91, 30.59], [3.19, 11.91, 30.08], [4.74, 12.74, 29.2], [4.6, 10.93, 28.4], [3.66, 13.57, 27.81], [2.11, 12.72, 26.93], [0.65, 11.78, 26.12], [5.09, 14.39, 39.15], [1.2, 15.38, 38.24], [1.11, 13.51, 37.4], [0.22, 0.43, 36.83], [3.88, 15.33, 35.98], [2.31, 14.51, 35.1], [4.93, 14.51, 34.57], [1.25, 15.34, 33.71], [1.05, 13.57, 32.81], [0.18, 0.47, 32.35], [3.86, 15.35, 31.45], [2.31, 14.53, 30.56], [4.93, 14.53, 30.05], [1.23, 15.35, 29.15], [1.07, 13.55, 28.29], [0.14, 0.46, 27.76], [3.81, 15.32, 26.9], [2.36, 14.35, 25.83]], "relaxed_positions_A": [[4.13, 3.94, 6.94], [1.11, 1.3, 6.93], [2.62, 2.62, 7.94], [5.24, 0.0, 7.74], [3.88, 0.94, 8.78], [1.35, 4.3, 8.79], [1.39, 1.71, 9.69], [3.85, 3.54, 9.69], [2.62, 0.0, 10.6], [5.24, 2.62, 10.65], [0.95, 4.0, 11.6], [4.29, 1.24, 11.6], [1.66, 1.27, 12.37], [3.57, 3.97, 12.37], [0.0, 0.0, 13.37], [2.62, 2.62, 13.37], [1.27, 3.57, 14.37], [3.97, 1.66, 14.37], [3.97, 4.28, 15.1], [1.27, 0.95, 15.1], [0.0, 2.62, 16.1], [2.62, 0.0, 16.1], [3.57, 1.35, 17.1], [1.66, 3.89, 17.1], [4.28, 3.89, 17.83], [0.95, 1.35, 17.83], [2.62, 2.62, 18.83], [0.0, 0.0, 18.83], [3.89, 0.95, 19.83], [1.35, 4.28, 19.83], [1.4, 1.68, 20.57], [3.95, 3.6, 20.47], [2.77, 15.72, 21.49], [0.02, 2.67, 21.54], [1.07, 3.89, 22.63], [4.64, 1.09, 22.47], [2.12, 1.23, 23.22], [3.78, 3.57, 23.07], [0.4, 0.1, 24.21], [3.1, 2.34, 24.51], [3.25, 4.15, 25.41], [1.58, 1.5, 25.57], [4.13, 9.18, 6.94], [1.11, 6.54, 6.93], [2.62, 7.86, 7.94], [5.24, 5.24, 7.74], [3.88, 6.18, 8.78], [1.35, 9.54, 8.79], [1.39, 6.95, 9.69], [3.85, 8.78, 9.69], [2.62, 5.24, 10.6], [5.24, 7.86, 10.65], [0.95, 9.24, 11.6], [4.29, 6.48, 11.6], [1.66, 6.51, 12.37], [3.57, 9.21, 12.37], [0.0, 5.24, 13.37], [2.62, 7.86, 13.37], [1.27, 8.81, 14.37], [3.97, 6.9, 14.37], [3.97, 9.52, 15.1], [1.27, 6.19, 15.1], [0.0, 7.86, 16.1], [2.62, 5.24, 16.1], [3.57, 6.59, 17.1], [1.66, 9.13, 17.1], [4.28, 9.13, 17.83], [0.95, 6.59, 17.83], [2.62, 7.86, 18.83], [0.0, 5.24, 18.83], [3.89, 6.19, 19.83], [1.35, 9.52, 19.83], [1.32, 6.89, 20.58], [3.84, 8.8, 20.61], [2.6, 5.18, 21.54], [5.16, 7.77, 21.57], [0.72, 9.21, 22.59], [4.2, 6.4, 22.55], [1.56, 6.46, 23.26], [3.3, 9.07, 23.36], [5.12, 5.09, 24.18], [2.19, 7.86, 24.44], [1.38, 9.39, 25.33], [5.01, 6.91, 25.41], [4.13, 14.42, 6.94], [1.11, 11.78, 6.93], [2.62, 13.1, 7.94], [5.24, 10.48, 7.74], [3.88, 11.42, 8.78], [1.35, 14.78, 8.79], [1.39, 12.19, 9.69], [3.85, 14.02, 9.69], [2.62, 10.48, 10.6], [5.24, 13.1, 10.65], [0.95, 14.47, 11.6], [4.29, 11.72, 11.6], [1.66, 11.75, 12.37], [3.57, 14.45, 12.37], [0.0, 10.48, 13.37], [2.62, 13.1, 13.37], [1.27, 14.05, 14.37], [3.97, 12.14, 14.37], [3.97, 14.76, 15.1], [1.27, 11.43, 15.1], [0.0, 13.1, 16.1], [2.62, 10.48, 16.1], [3.57, 11.83, 17.1], [1.66, 14.37, 17.1], [4.28, 14.37, 17.83], [0.95, 11.83, 17.83], [2.62, 13.1, 18.83], [0.0, 10.48, 18.83], [3.89, 11.43, 19.83], [1.35, 14.76, 19.83], [1.3, 12.17, 20.61], [3.99, 14.03, 20.54], [2.48, 10.44, 21.59], [5.25, 13.12, 21.72], [1.31, 14.34, 22.69], [4.02, 11.82, 22.58], [1.41, 11.86, 23.27], [3.94, 14.38, 23.15], [4.91, 10.53, 24.22], [2.63, 13.26, 24.05], [4.98, 14.34, 25.62], [3.26, 11.89, 25.34], [1.6, 1.3, 39.11], [2.95, 2.29, 38.2], [2.86, 0.42, 37.36], [1.97, 3.06, 36.79], [0.4, 2.24, 35.94], [4.07, 1.41, 35.06], [1.45, 1.42, 34.54], [3.01, 2.24, 33.67], [2.8, 0.48, 32.77], [1.93, 3.09, 32.31], [0.37, 2.26, 31.42], [4.04, 1.43, 30.54], [1.41, 1.43, 30.0], [2.99, 2.25, 29.14], [2.79, 0.48, 28.2], [1.93, 3.13, 27.78], [0.35, 2.32, 26.94], [4.22, 1.34, 25.77], [3.35, 3.92, 39.11], [4.7, 4.91, 38.2], [4.61, 3.04, 37.36], [3.72, 5.68, 36.79], [2.14, 4.86, 35.94], [0.57, 4.03, 35.06], [3.19, 4.04, 34.54], [4.75, 4.86, 33.67], [4.55, 3.1, 32.77], [3.68, 5.71, 32.31], [2.13, 4.87, 31.43], [0.56, 4.04, 30.55], [3.18, 4.05, 30.02], [4.75, 4.87, 29.15], [4.54, 3.08, 28.27], [3.74, 5.71, 27.74], [2.12, 4.94, 26.93], [0.66, 4.01, 26.02], [1.6, 9.16, 39.11], [2.95, 10.15, 38.2], [2.86, 8.28, 37.36], [1.97, 10.92, 36.79], [0.4, 10.1, 35.94], [4.07, 9.27, 35.06], [1.45, 9.28, 34.54], [3.01, 10.1, 33.67], [2.8, 8.34, 32.77], [1.93, 10.95, 32.31], [0.38, 10.12, 31.43], [4.06, 9.29, 30.58], [1.45, 9.28, 30.06], [3.02, 10.11, 29.2], [2.87, 8.3, 28.35], [2.0, 10.94, 27.8], [0.37, 10.14, 27.02], [4.13, 9.29, 26.11], [5.1, 6.54, 39.11], [1.21, 7.53, 38.2], [1.12, 5.66, 37.36], [0.23, 8.3, 36.79], [3.89, 7.48, 35.94], [2.32, 6.65, 35.06], [4.94, 6.66, 34.54], [1.26, 7.48, 33.67], [1.06, 5.72, 32.77], [0.18, 8.33, 32.31], [3.88, 7.49, 31.43], [2.32, 6.66, 30.58], [4.94, 6.66, 30.04], [1.29, 7.48, 29.19], [1.1, 5.7, 28.31], [0.26, 8.31, 27.8], [3.89, 7.57, 26.97], [2.43, 6.72, 26.0], [3.35, 11.78, 39.11], [4.7, 12.77, 38.2], [4.61, 10.9, 37.36], [3.72, 13.54, 36.79], [2.14, 12.72, 35.94], [0.57, 11.89, 35.06], [3.19, 11.9, 34.54], [4.75, 12.72, 33.67], [4.55, 10.96, 32.77], [3.68, 13.57, 32.31], [2.12, 12.75, 31.42], [0.56, 11.92, 30.55], [3.19, 11.92, 30.05], [4.75, 12.75, 29.16], [4.59, 10.93, 28.36], [3.66, 13.56, 27.77], [2.1, 12.72, 26.92], [0.66, 11.78, 26.07], [5.1, 14.4, 39.11], [1.21, 15.39, 38.2], [1.12, 13.52, 37.36], [0.23, 0.44, 36.79], [3.89, 15.34, 35.94], [2.32, 14.51, 35.06], [4.94, 14.52, 34.54], [1.26, 15.34, 33.67], [1.06, 13.58, 32.77], [0.18, 0.47, 32.31], [3.86, 15.36, 31.41], [2.3, 14.54, 30.53], [4.92, 14.54, 30.01], [1.24, 15.36, 29.11], [1.07, 13.56, 28.26], [0.15, 0.46, 27.73], [3.81, 15.33, 26.88], [2.37, 14.34, 25.81]], "largest_force_eV_per_A": 0.056}, "notes_on_the_results": {"warnings": ["The joined cell has rearranged, moving an atom of F in CaZnF₄ by 2.9 Å, and another search could end elsewhere.", "The crystals have begun to react or mix, and the values include that. These atoms have lost at least half of their shortest bonds to their own crystal, and are bonded to the other: 2 F of CaZnF₄ (from Zn to Ru)."]}, "run_times": ["structure search with the learned potential PET-MAD and D3 (234 atoms): 726 s on 16 vCPUs (Intel Xeon).", "r²SCAN+rVV10 potentials and edges of a bulk crystal in our DFT code (12 atoms): 9 s on 16 vCPUs (AMD EPYC).", "HSE06 band edges of a bulk crystal in our DFT code (12 atoms): 11 s on 16 vCPUs (AMD EPYC).", "r²SCAN+rVV10 relaxation of a slab in our DFT code, 3 runs (108 to 234 atoms): 151 to 1,601 s each on 16 vCPUs (Intel Xeon).", "r²SCAN+rVV10 single point of a slab in our DFT code (234 atoms): 235 s on 60 vCPUs (Intel Xeon).", "r²SCAN+rVV10 single point of a slab in our DFT code, 2 runs (108 to 126 atoms): 138 to 173 s each on 16 vCPUs (Intel Xeon)."]}